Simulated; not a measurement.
{"subject": "Segregation of Ar to the (10-12)[1-210] symmetric tilt boundary of Ru (hcp)", "series": ["Guests at the (10-12)[1-210] symmetric tilt boundary of Ru (hcp), in which the guest changes", "Ar at the grain boundaries of Ru (hcp), in which the boundary changes", "Ar at the (10-12)[1-210] symmetric tilt boundary of hcp metals, in which the host changes"], "method": "Plane-wave PAW r²SCAN, at a cutoff of 450 eV, with no spin–orbit coupling, zero-point energy or entropy. The periodic cell has 128 sites and one guest for every 0.69 nm² of the boundary, 8.3 Å from its images. Its size is fixed, and its second boundary, whose atoms are held, is 12.7 Å away. The learned potential PET-MAD proposed forms at the boundary from 55 starts. r²SCAN relaxed 7 of those forms, mostly the likeliest to be lowest. The perfect crystal, in a cell of 96 sites, was searched likewise. The starts had the guest both on sites and in holes, and an atom that it replaces goes to the perfect crystal. A guest beside a vacancy wasn't tried, and a large one may lie lower there. Relaxations ran to 0.015 eV/Å, looser than the program's default, on 6 k-points with a Gaussian smearing of 0.25 eV. Each energy is a single point on 36 k-points, at a smearing of 0.15 eV, with a search for lower electronic states, extrapolated to no smearing. In those the program solves a few k-points and interpolates to the rest, which isn't its default, and the search's trials take a coarser mesh. The other cells' meshes are about as dense. The other methods are such single points on r²SCAN's lowest structures, scaled to their own volume of Ru: PBEsol (360 eV, lengths × 0.9954) and RPBE (360 eV, lengths × 1.0116). Neighbours are an element's atoms up to 1.25 times as far as its nearest. A segregation energy is a form's energy less that of the guest's lowest form in the perfect crystal, so a negative one means that the boundary binds it. Whether the guest would dissolve or precipitate isn't tested.", "known_errors": "In our tests on 14 cases in metals, twice the area moved the lowest segregation energy by 0.04 eV on average (6% of the mean size, and at most 0.20 eV), and the change in the work of separation by 0.05 eV on average (5% of the mean size, and at most 0.39 eV). Harder searches on other potentials found a form over 0.05 eV lower, in the bulk or at the boundary, in none of 40 random cases, and on the faces in 1 of 40.", "lab_check": "This sort missed its lab check, of segregation energies in metals. Differences between guests' enthalpies in one metal were off by 0.43 eV, or 139% of their measured size. The median of three of our higher-energy boundaries stood for a polycrystal. Ours is the lowest site's energy at 0 K, while a measurement is made hot, and averages over many sites.", "clean_boundary": {"method": "r²SCAN", "crystal": "hcp", "disorientation_deg": 84.59, "energy_J_m2": 0.97, "excess_volume_A": 0.09, "work_of_separation_J_m2": 5.69, "roomiest_hole_radius_A": 1.89, "roomiest_hole_radius_in_the_bulk_A": 1.89, "repeat_in_coincidence_cells": 1, "found_by": "A search of 2,447 trials on interatomic potentials, ranked by the learned PET-MAD, varied the grains' slide, the boundary's number of atoms and its repeat, at the crystal's composition. r²SCAN relaxed the lowest candidates, and this is the lowest of those that ended soundly, or the simplest that ties with it."}, "in_the_perfect_crystal": [{"form": "in place of Ru", "r²SCAN": {"site_without_the_guest": {"neighbours": "12 Ru at a mean 2.67 Å", "Voronoi_volume_A3": 13.5}, "guest_to_neighbours_A": {"Ru": [2.72, 2.72, 2.72, 2.73, 2.73, 2.73, 2.79, 2.79, 2.8, 2.8, 2.8, 2.8]}, "guest_Voronoi_volume_A3": 14.9, "largest_move_of_the_host_A": 0.1, "guest_Bader_charge_e": -0.15}}], "at_the_boundary": [{"form": "in place of Ru, on the plane (the roomiest site)", "such_places_per_nm2": 5.84, "r²SCAN": {"site_without_the_guest": {"neighbours": "13 Ru at a mean 2.79 Å", "Voronoi_volume_A3": 14.8}, "guest_to_neighbours_A": {"Ru": [2.51, 2.79, 2.8, 2.86, 2.87, 2.87, 2.88, 2.99, 2.99, 2.99, 2.99, 3.04, 3.04]}, "guest_Voronoi_volume_A3": 16.5, "largest_move_of_the_host_A": 0.17, "guest_Bader_charge_e": -0.13, "segregation_energy_eV": -1.56}}, {"form": "in place of Ru, 3.4 Å from the plane", "such_places_per_nm2": 11.68, "r²SCAN": {"site_without_the_guest": {"neighbours": "12 Ru at a mean 2.68 Å", "Voronoi_volume_A3": 13.6}, "guest_off_that_site_A": 0.33, "guest_to_neighbours_A": {"Ru": [2.5, 2.79, 2.79, 2.8, 2.8, 2.93, 2.94, 2.94, 2.94, 2.97, 3.05, 3.06, 3.1]}, "guest_Voronoi_volume_A3": 16.5, "largest_move_of_the_host_A": 0.62, "guest_Bader_charge_e": -0.13, "segregation_energy_eV": -1.11}}, {"form": "in place of Ru, 1.9 Å from the plane", "such_places_per_nm2": 11.68, "r²SCAN": {"site_without_the_guest": {"neighbours": "12 Ru at a mean 2.69 Å", "Voronoi_volume_A3": 13.6}, "guest_to_neighbours_A": {"Ru": [2.5, 2.5, 2.6, 2.6, 2.82, 2.82, 2.85, 2.88, 2.88, 2.99, 2.99, 3.1]}, "guest_Voronoi_volume_A3": 15.0, "largest_move_of_the_host_A": 0.25, "guest_Bader_charge_e": -0.16, "segregation_energy_eV": -0.85}}, {"form": "in place of Ru, 1.3 Å from the plane", "such_places_per_nm2": 11.68, "r²SCAN": {"site_without_the_guest": {"neighbours": "12 Ru at a mean 2.68 Å", "Voronoi_volume_A3": 13.6}, "guest_off_that_site_A": 0.39, "guest_to_neighbours_A": {"Ru": [2.53, 2.53, 2.7, 2.7, 2.83, 2.83, 2.83, 2.91, 2.91, 2.92, 2.92]}, "guest_Voronoi_volume_A3": 15.3, "largest_move_of_the_host_A": 0.31, "guest_Bader_charge_e": -0.15, "segregation_energy_eV": -0.79}}, {"form": "in place of Ru, on the plane (the tightest site)", "such_places_per_nm2": 5.84, "r²SCAN": {"site_without_the_guest": {"neighbours": "11 Ru at a mean 2.61 Å", "Voronoi_volume_A3": 12.9}, "guest_to_neighbours_A": {"Ru": [2.47, 2.49, 2.49, 2.49, 2.49, 2.84, 2.84, 2.89, 2.89, 2.9, 2.9]}, "guest_Voronoi_volume_A3": 13.9, "largest_move_of_the_host_A": 0.16, "guest_Bader_charge_e": -0.19, "segregation_energy_eV": -0.64}}, {"form": "in place of Ru, 2.9 Å from the plane", "such_places_per_nm2": 11.68, "r²SCAN": {"site_without_the_guest": {"neighbours": "12 Ru at a mean 2.68 Å", "Voronoi_volume_A3": 13.6}, "guest_off_that_site_A": 0.38, "guest_to_neighbours_A": {"Ru": [2.5, 2.5, 2.61, 2.61, 2.83, 2.83, 2.86, 2.91, 2.99, 2.99, 3.02, 3.02]}, "guest_Voronoi_volume_A3": 15.2, "largest_move_of_the_host_A": 0.35, "guest_Bader_charge_e": -0.15, "segregation_energy_eV": -0.61}}], "lowest_form": {"segregation_energy_eV": {"r²SCAN": -1.56, "PBEsol": -1.41, "RPBE": -1.46}, "agreement": "The methods agree on the sign. In r²SCAN, PBEsol and RPBE the boundary binds the guest. They span 0.15 eV, or 10% of the largest."}, "cohesion": {"method": "The cell is parted at the weakest cut that was found for the clean boundary (others may be as weak) by 13 Å of vacuum, with a dipole correction, and relaxed. The change in the work of separation is the guest's energy on the faces less that in its lowest form at the boundary (Rice and Wang's measure), so a positive one strengthens it and a negative one embrittles it. This is ideal brittle parting, with no plasticity, and it matters only as far as the guest gathers there. r²SCAN relaxed 10 of the potential's forms on the faces.", "lab_check": "This sort passed its lab check, of the sign of a guest's effect on cohesion in metals. Most of those measurements are loose, and the size of the change is unchecked.", "with_the_guest_in_its_lowest_form_on_or_just_under_either_face": {"form": "added, 3.0 Å beyond the outermost plane of a face", "r²SCAN": {"guest_to_neighbours_A": {"Ru": [3.19]}, "largest_move_of_the_host_A": 0.02, "guest_Bader_charge_e": -0.01, "change_in_work_function_eV": -0.22, "segregation_energy_eV": -9.08}, "change_in_work_of_separation_eV_per_guest": {"r²SCAN": -7.52, "PBEsol": -7.4, "RPBE": -7.52}, "at_this_coverage": {"r²SCAN": {"J_m2": -1.76, "percent_of_the_clean_work": -30.9}}, "agreement": "The methods agree on the sign. In r²SCAN, PBEsol and RPBE it lowers the work of separation of the boundary. They span 0.12 eV, or 2% of the largest."}, "with_the_guest_left_where_that_cut_finds_it": {"form": "2.7 Å beyond the outermost plane of a face, with one Ru site left empty 4.2 Å away", "r²SCAN": {"site_without_the_guest": {"neighbours": "10 Ru at a mean 2.66 Å", "Voronoi_volume_A3": 17.3}, "guest_off_that_site_A": 4.24, "guest_to_neighbours_A": {"Ru": [3.21]}, "largest_move_of_the_host_A": 0.07, "guest_Bader_charge_e": -0.02, "change_in_work_function_eV": -0.21, "segregation_energy_eV": -6.9}, "change_in_work_of_separation_eV_per_guest": {"r²SCAN": -5.34, "PBEsol": -5.04, "RPBE": -5.5}, "at_this_coverage": {"r²SCAN": {"J_m2": -1.25, "percent_of_the_clean_work": -22.0}}, "agreement": "The methods agree on the sign. In r²SCAN, PBEsol and RPBE it lowers the work of this parting, which isn't the easiest. They span 0.46 eV, or 8% of the largest."}}, "structure": {"about": "The lowest form at the boundary, relaxed in r²SCAN, in Å, from the guest outwards. The boundary is normal to z.", "cell": [[5.408, 6.333, 0.0], [-5.408, 6.333, 0.0], [0.0, 0.0, 25.388]], "atoms": "Ar 0.00 0.00 0.00; Ru -0.01 -2.51 0.00; Ru 2.79 0.05 0.00; Ru -2.80 0.05 0.00; Ru 1.38 2.07 1.43; Ru 1.38 2.07 -1.43; Ru -1.39 2.07 1.42; Ru -1.39 2.07 -1.43; Ru 1.37 -1.72 2.03; Ru 1.36 -1.72 -2.03; Ru -1.38 -1.71 2.02; Ru -1.38 -1.72 -2.03; Ru -0.01 0.34 3.02; Ru -0.01 0.35 -3.02; Ru 2.67 -2.51 0.00; Ru -2.69 -2.51 0.00; Ru -0.01 3.80 0.00; Ru 2.68 0.34 -2.92; Ru 2.68 0.34 2.92; Ru -2.70 0.34 -2.92; Ru -2.70 0.34 2.92; Ru -0.01 2.91 3.48; Ru -0.01 2.91 -3.48; Ru 1.34 -4.38 -1.32; Ru 1.34 -4.39 1.32; Ru -1.36 -4.38 -1.32; Ru -1.36 -4.39 1.32; Ru -0.01 -3.42 3.47; Ru -0.01 -3.42 -3.48; Ru 1.34 -1.42 4.58; Ru 1.34 -1.42 -4.58; Ru -1.36 -1.42 4.58; Ru -1.36 -1.42 -4.58; Ru 1.35 4.68 1.96; Ru 1.35 4.68 -1.96; Ru -1.37 4.68 1.96; Ru -1.37 4.68 -1.96; Ru 2.71 2.91 3.47; Ru 2.71 2.91 -3.48; Ru -2.73 2.92 3.47; Ru -2.73 2.92 -3.48; Ru 1.35 1.17 5.06; Ru 1.35 1.17 -5.07; Ru -1.37 1.17 5.06; Ru -1.37 1.17 -5.07; Ru -0.01 -6.23 0.00; Ru 4.05 -1.42 4.55; Ru 4.05 -1.42 -4.55; Ru -4.07 -1.42 4.55; Ru -4.07 -1.42 -4.55; Ru 4.04 1.16 5.04; Ru 4.04 1.16 -5.04; Ru -4.07 1.16 5.04; Ru -4.07 1.16 -5.05; Ru -0.01 -0.55 6.64; Ru -0.01 -0.55 -6.65; Ru -0.01 -6.00 2.93; Ru -0.01 -6.00 -2.93; Ru -0.01 -3.16 6.10; Ru -0.01 -3.16 -6.10; Ru -0.01 3.18 6.09; Ru -0.01 3.18 -6.10; Ru 2.70 -0.55 6.64; Ru 2.70 -0.55 -6.64; Ru -2.72 -0.55 6.64; Ru -2.72 -0.55 -6.64; Ru 2.70 -3.16 6.09; Ru 2.70 -3.16 -6.09; Ru 2.69 3.18 6.09; Ru 2.69 3.18 -6.09; Ru 1.34 1.46 7.69; Ru 1.34 1.46 -7.69; Ru -1.36 1.46 7.69; Ru -1.36 1.46 -7.69; Ru 1.34 -2.28 8.17; Ru 1.34 -2.28 -8.17; Ru -1.36 -2.28 8.17; Ru -1.36 -2.28 -8.17; Ru -0.01 5.77 6.63; Ru -0.01 5.77 -6.63; Ru 4.05 1.46 7.69; Ru 4.04 1.46 -7.69; Ru -4.07 1.46 7.69; Ru -4.07 1.46 -7.69; Ru 1.34 4.05 8.18; Ru 1.34 4.05 -8.18; Ru -1.36 4.05 8.18; Ru -1.36 4.06 -8.18; Ru -0.01 -0.29 9.26; Ru -0.01 -0.29 -9.26; Ru 2.69 -0.29 9.26; Ru 2.69 -0.29 -9.26; Ru -2.71 -0.29 9.26; Ru -2.71 -0.29 -9.26; Ru -0.01 2.29 9.79; Ru -0.01 2.29 -9.79; Ru 2.69 2.29 9.78; Ru 2.69 2.29 -9.79; Ru -2.72 2.29 9.78; Ru -2.72 2.29 -9.79; Ru -0.01 -4.05 9.78; Ru -0.01 -4.05 -9.78; Ru 1.34 -2.05 10.74; Ru 1.34 -2.05 -10.74; Ru -1.36 -2.05 10.74; Ru -1.36 -2.05 -10.74; Ru -0.01 6.04 9.26; Ru -0.01 6.04 -9.26; Ru 1.34 0.68 11.38; Ru 1.34 0.68 -11.39; Ru -1.36 0.68 11.38; Ru -1.36 0.68 -11.39; Ru 1.34 4.28 10.74; Ru 1.34 4.28 -10.74; Ru -1.36 4.28 10.74; Ru -1.36 4.28 -10.74; Ru 4.04 0.68 11.38; Ru 4.04 0.68 -11.39; Ru -4.07 0.68 11.38; Ru -4.07 0.68 -11.39; Ru -0.01 -1.17 12.69; Ru -0.01 2.57 12.69; Ru 2.69 -1.17 12.69; Ru -2.72 -1.17 12.69; Ru 2.69 2.57 12.69; Ru -2.72 2.57 12.69; Ru -0.01 -3.76 12.69; Ru -0.01 5.16 12.69"}, "run_times": ["relaxations with the learned potential PET-MAD, which propose the guest's sites, 3 runs (96 to 128 atoms): 71 to 262 s each on 16 vCPUs (AMD EPYC, Intel Xeon).", "r²SCAN relaxation, 16 runs (96 to 129 atoms): 79 to 1,479 s each on 8 vCPUs (AMD EPYC, Intel Xeon).", "r²SCAN single point, with a search for lower electronic states, in the DFT code, 2 runs (96 atoms): 659 to 902 s each on 8 vCPUs (AMD EPYC).", "PBEsol stresses of the perfect crystal, for its lattice, in the DFT code (2 atoms): 13 s on 16 vCPUs (AMD EPYC).", "PBEsol single point, with a search for lower electronic states, in the DFT code, 2 runs (96 atoms): 280 to 295 s each on 8 vCPUs (AMD EPYC).", "RPBE stresses of the perfect crystal, for its lattice, in the DFT code (2 atoms): 13 s on 16 vCPUs (AMD EPYC).", "RPBE single point, with a search for lower electronic states, in the DFT code, 2 runs (96 atoms): 255 to 2,113 s each on 8 vCPUs (AMD EPYC, Intel Xeon).", "r²SCAN single point, with a search for lower electronic states, in the DFT code, 7 runs (128 atoms): 493 to 1,486 s each on 16 vCPUs (AMD EPYC, AMD EPYC 9755, Intel Xeon, Intel Xeon 6975P-C).", "PBEsol single point, with a search for lower electronic states, in the DFT code (128 atoms): 589 s on 16 vCPUs (Intel Xeon).", "PBEsol single point, with a search for lower electronic states, in the DFT code, 2 runs (128 atoms): 20 to 27 s each on one H200.", "RPBE single point, with a search for lower electronic states, in the DFT code (128 atoms): 359 s on 16 vCPUs (AMD EPYC).", "RPBE single point, with a search for lower electronic states, in the DFT code, 2 runs (128 atoms): 20 to 31 s each on one H200.", "r²SCAN relaxation, 7 runs (128 to 129 atoms): 814 to 2,235 s each on 16 vCPUs (AMD EPYC, AMD EPYC 9755, Intel Xeon, Intel Xeon 6975P-C, Intel Xeon Platinum 8488C).", "r²SCAN relaxation, 5 runs (128 to 129 atoms): 17 to 50 s each on one H100.", "r²SCAN single point, with a search for lower electronic states, in the DFT code (128 atoms): 62 s on one H200.", "r²SCAN single point, with a search for lower electronic states, in the DFT code, 2 runs (128 to 129 atoms): 73 to 129 s each on one H100.", "PBEsol single point, with a search for lower electronic states, in the DFT code, 2 runs (128 to 129 atoms): 33 to 38 s each on one H100.", "RPBE single point, with a search for lower electronic states, in the DFT code, 2 runs (128 to 129 atoms): 35 to 36 s each on one H100."]}